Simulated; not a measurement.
{"material": "Fm-3m NaH(100) on F-43m InAs(110)", "family": "junctions of semiconductors and insulators", "design": {"substrate": "InAs", "film": "NaH", "fit": 1}, "method": "One abrupt interface between two stoichiometric slabs in vacuum, at 0 K, with the film strained to the substrate. Indices are on the axes of each space group's standard setting. Each crystal was relaxed beforehand in r²SCAN+rVV10 in VASP. The learned potential PET-MAD ranked its faces and endings, and with D3 chose the arrangement, and but for magnetic metals and some other magnets set the film's thinning and inner displacements and each slab's far face, which DFT holds as they are. r²SCAN+rVV10 in our DFT code (PAW, 480 eV, dipole correction) relaxed up to 6 Å on each side of the interface, and the same atoms of each slab alone, for up to three pairs of endings. The values are those of the pair with the highest work of separation less the cost of its two cuts, which is the potential's. Band edges are those of the unstrained bulk crystals in HSE06, plus any spin–orbit shift from r²SCAN in VASP, lined up by the atoms' potentials in each slab's middle, and followed to the interface along any field there.", "check_against_measurements": {"summary": "The valence offsets were compared with published measurements on 103 pairs, whatever face was measured, and the conduction offsets on 40, many of them derived from measured gaps. They were 0.91 and 0.93 eV off (root mean square). Half of the valence offsets were within 0.38 eV, but 19 missed by over 1 eV, and the worst by 3.9 eV. Sorted afterwards, those with a face that is said to be made neutral by a partly filled plane, or with a warning of a field, did no better than predicting no change, and those with a gap of over 6 eV were about 1.2 eV off. The work and the dipole are unchecked. About a fifth of the library was added after this comparison: most of its magnets, ordered alloys and semimetals, every crystal of over 24 atoms, and those with Pr, Nd or a noble gas.", "properties": {"valence offset": {"bar": "missed, with a mean error in a change of 0.92 eV, against a bar of 0.35 and 1.76 for predicting no change", "least_change_taken_as_resolved": "0.95 eV"}, "conduction offset": {"bar": "missed, with a mean error in a change of 0.70 eV, against a bar of 0.35 and 1.42 for predicting no change", "least_change_taken_as_resolved": "0.95 eV"}}}, "warnings": ["Nothing tests whether the two crystals would react, or whether this interface could be grown. Other faces, endings or oxygen contents can give very different values."], "caution": "Some of these results are doubtful; see the notes after them.", "substrate": {"formula": "InAs", "space_group": "F-43m", "lattice_lengths_A": [6.088, 6.088, 6.088], "face": "(110)", "cells_in_the_ending": 1, "outer_planes_before_relaxing": "InAs, InAs at 2.2 Å", "hse06_gap_eV": 0.29, "r2scan_rvv10_gap_without_spin_orbit_coupling_eV": 0.12, "spin_orbit_coupling_included": true, "bare_ionisation_energy_eV": 5.13, "bare_electron_affinity_eV": 4.84}, "film": {"formula": "NaH", "space_group": "Fm-3m", "lattice_lengths_A": [4.759, 4.759, 4.759], "face": "(100)", "cells_in_the_ending": 1, "outer_planes_before_relaxing": "NaH, NaH at 2.4 Å", "note": "The lattice lengths are the unstrained crystal's, and the bare levels the strained film's.", "hse06_gap_eV": 4.9, "r2scan_rvv10_gap_without_spin_orbit_coupling_eV": 4.4, "spin_orbit_coupling_included": false, "bare_ionisation_energy_eV": 5.02, "bare_electron_affinity_eV": 0.13}, "fit": "9 cells of NaH(100) on 4 of InAs(110), with [01-2] along [1-1-1], in 104.8 Å² and 232 atoms; the film is strained by +4.5% and −1.5% in the plane and −0.4% along its normal", "values": {"valence_offset_eV": -1.85, "conduction_offset_eV": 2.75, "work_of_separation_J_per_m2": 0.44, "shortest_distance_across_A": 1.84, "interface_dipole_eV": -1.96, "alignment": "straddling (type I), with the lower conduction edge in InAs and the higher valence edge in InAs"}, "standard_errors": {}, "definitions": {"valence_offset_eV": "The film's valence edge less the substrate's.", "conduction_offset_eV": "The film's conduction edge less the substrate's.", "work_of_separation_J_per_m2": "The energy to part the interface into two relaxed slabs, with the film still strained.", "shortest_distance_across_A": "The shortest distance between an atom of the substrate and one of the film.", "interface_dipole_eV": "How far joining raises the film's levels against the substrate's, from where a common vacuum level puts them."}, "search": ["the learned potential PET-MAD, with D3's dispersion, relaxed 32 placings, and has a work of separation of 0.55 J/m² for this one", "InAs ends, before relaxing and in one cell of its face, in InAs, InAs at 2.2 Å", "NaH ends, before relaxing and in one cell of its face, in NaH, NaH at 2.4 Å"], "other_endings": [], "bonding": "shortest distance across 1.84 Å (H–In, the film's atom first); contacts within 1.17 times their covalent radii and 0.7 Å of both atoms' shortest: H–In 2.9 per nm² at 1.84–1.88 Å, Na–As 8.6 per nm² at 2.93–3.29 Å", "structure": {"cell_A": [[8.609, 6.088, 0.0], [-8.609, 6.088, 0.0], [0.0, 0.0, 56.0]], "symbols": "In As In As In As In As In As In As In As In As In As In As In As In As In As In As In As In As In As In As In As In As In As In As In As In As In As In As In As In As In As In As In As In As In As In As In As In As In As In As In As In As In As In As In As In As Na H Na H Na H Na H Na H Na H Na H Na H Na H Na H Na H Na H Na H Na H Na H Na H Na H Na H Na H Na H Na H Na H Na H Na H Na H Na H Na H Na H Na H Na H Na H Na H Na H Na H Na H Na H Na H Na H Na H Na H Na H Na H Na H Na H Na H Na H Na H Na H Na H Na H Na H Na H Na H Na H Na H Na H Na H Na H Na H Na H Na H Na H Na H Na H Na H Na H Na H Na H Na H Na H Na H Na H", "substrate_atoms": 88, "positions_from_the_learned_potential_A": [[-4.3, 6.52, 8.15], [-2.15, 7.81, 7.42], [-2.14, 9.12, 9.73], [4.31, 4.55, 9.86], [-4.3, 6.11, 12.01], [-2.15, 7.64, 11.95], [-2.15, 9.13, 14.13], [4.3, 4.57, 14.13], [8.61, 6.09, 16.28], [-2.15, 7.61, 16.28], [-2.15, 9.13, 18.43], [-0.0, 10.65, 18.43], [-4.3, 6.09, 20.58], [-2.15, 7.61, 20.58], [-2.15, 9.13, 22.73], [4.3, 4.57, 22.73], [-4.31, 6.1, 24.84], [-2.16, 7.63, 24.9], [-2.14, 9.15, 27.06], [4.31, 4.58, 27.04], [-4.35, 6.45, 28.59], [-2.22, 7.75, 29.29], [0.0, 0.43, 8.15], [2.16, 1.72, 7.42], [2.16, 3.03, 9.73], [0.01, 4.55, 9.86], [0.0, 0.02, 12.01], [2.16, 1.55, 11.95], [2.15, 3.04, 14.13], [0.0, 4.57, 14.13], [4.3, 6.09, 16.28], [-6.46, 7.61, 16.28], [2.15, 3.04, 18.43], [4.3, 4.57, 18.43], [0.0, 0.0, 20.58], [2.15, 1.52, 20.58], [2.15, 3.04, 22.73], [0.0, 4.57, 22.73], [0.0, 0.0, 24.87], [2.15, 1.54, 24.9], [2.13, 3.1, 27.02], [-0.02, 4.6, 27.04], [0.02, 0.16, 29.04], [2.15, 1.71, 29.26], [0.0, 6.52, 8.15], [2.16, 7.81, 7.42], [2.16, 9.12, 9.73], [0.01, 10.64, 9.86], [0.0, 6.11, 12.01], [2.16, 7.64, 11.95], [2.15, 9.13, 14.13], [0.0, 10.65, 14.13], [-4.3, 6.09, 16.28], [2.15, 7.61, 16.28], [2.15, 9.13, 18.43], [-4.3, 4.57, 18.43], [0.0, 6.09, 20.58], [2.15, 7.61, 20.58], [2.15, 9.13, 22.73], [0.0, 10.65, 22.73], [-0.01, 6.09, 24.87], [2.15, 7.6, 24.88], [2.12, 9.06, 27.06], [0.02, 10.65, 27.04], [-0.05, 6.26, 29.08], [2.14, 7.77, 29.33], [4.31, 6.52, 8.15], [-2.15, 1.72, 7.42], [-2.14, 3.03, 9.73], [-4.3, 4.55, 9.86], [4.31, 6.11, 12.01], [-2.15, 1.55, 11.95], [-2.15, 3.04, 14.13], [-4.3, 4.57, 14.13], [-0.0, 6.09, 16.28], [6.46, 7.61, 16.28], [-2.15, 3.04, 18.43], [-0.0, 4.57, 18.43], [4.3, 6.09, 20.58], [-2.15, 1.52, 20.58], [-2.15, 3.04, 22.73], [-4.3, 4.57, 22.73], [4.31, 6.1, 24.87], [-2.15, 1.53, 24.89], [-2.11, 3.0, 27.08], [-4.31, 4.47, 26.95], [4.28, 6.24, 29.05], [-2.15, 1.66, 29.32], [-5.61, 4.7, 48.56], [-3.22, 5.03, 48.58], [0.62, 10.45, 46.2], [-5.61, 4.7, 46.2], [-5.61, 4.7, 43.84], [3.48, 8.42, 43.84], [-3.21, 5.04, 41.47], [-5.61, 4.7, 41.47], [-5.61, 4.7, 39.1], [-6.08, 7.06, 39.1], [-3.21, 5.04, 36.73], [-5.61, 4.7, 36.73], [-5.6, 4.62, 34.27], [-3.25, 5.13, 34.44], [-3.29, 5.35, 32.07], [-5.47, 4.69, 31.89], [1.09, 8.08, 48.56], [3.48, 8.42, 48.58], [-1.29, 7.75, 46.2], [1.09, 8.08, 46.2], [1.09, 8.08, 43.84], [1.57, 5.71, 43.84], [3.48, 8.42, 41.47], [1.09, 8.08, 41.47], [1.09, 8.08, 39.1], [0.61, 10.45, 39.1], [3.48, 8.42, 36.73], [1.09, 8.08, 36.73], [1.08, 8.06, 34.34], [3.59, 8.31, 34.14], [4.25, 8.79, 31.32], [0.67, 7.78, 32.27], [-0.82, 5.37, 48.56], [1.57, 5.71, 48.58], [-3.2, 5.04, 46.2], [-0.82, 5.38, 46.2], [-0.82, 5.37, 43.84], [-0.34, 3.01, 43.84], [1.57, 5.71, 41.47], [-0.82, 5.37, 41.47], [-0.82, 5.37, 39.1], [-1.3, 7.74, 39.1], [1.57, 5.71, 36.73], [-0.82, 5.37, 36.73], [-0.81, 5.33, 34.43], [1.6, 5.74, 34.38], [1.77, 5.88, 31.86], [-0.11, 5.32, 30.66], [0.13, 0.64, 48.56], [-6.09, 7.06, 48.58], [6.36, 6.39, 46.2], [0.13, 0.64, 46.2], [0.13, 0.64, 43.84], [0.61, 10.45, 43.84], [-6.08, 7.06, 41.47], [0.13, 0.64, 41.47], [0.13, 0.64, 39.1], [-0.34, 3.01, 39.1], [-6.08, 7.06, 36.73], [0.13, 0.64, 36.73], [0.14, 0.62, 34.47], [-6.2, 7.04, 34.32], [-6.05, 7.0, 32.03], [0.05, 11.57, 30.73], [-1.78, 10.11, 48.56], [0.61, 10.44, 48.58], [4.45, 3.69, 46.2], [-1.78, 10.11, 46.2], [-1.78, 10.11, 43.84], [-1.3, 7.74, 43.84], [0.61, 10.45, 41.47], [-1.78, 10.11, 41.47], [-1.78, 10.11, 39.1], [6.35, 6.39, 39.1], [0.61, 10.45, 36.73], [-1.78, 10.11, 36.73], [-1.82, 10.09, 34.34], [0.62, 10.45, 34.34], [1.06, 9.75, 31.39], [-2.09, 9.97, 32.17], [-3.69, 7.4, 48.56], [-1.3, 7.74, 48.58], [-6.07, 7.07, 46.2], [-3.69, 7.41, 46.2], [-3.69, 7.4, 43.84], [-3.21, 5.04, 43.84], [-1.3, 7.74, 41.47], [-3.69, 7.4, 41.47], [-3.69, 7.4, 39.1], [4.44, 3.68, 39.1], [-1.3, 7.74, 36.73], [-3.69, 7.4, 36.73], [-3.76, 7.5, 34.44], [-1.39, 7.65, 34.44], [-1.48, 7.94, 32.11], [-3.83, 7.39, 32.26], [-2.74, 2.67, 48.56], [-0.35, 3.0, 48.58], [3.49, 8.42, 46.2], [-2.74, 2.67, 46.2], [-2.74, 2.67, 43.84], [6.35, 6.39, 43.84], [-0.34, 3.01, 41.47], [-2.74, 2.67, 41.47], [-2.74, 2.67, 39.1], [-3.21, 5.04, 39.1], [-0.34, 3.01, 36.73], [-2.74, 2.67, 36.73], [-2.63, 2.73, 34.26], [-0.29, 2.98, 34.46], [-0.26, 3.21, 31.23], [-2.36, 3.46, 32.18], [3.96, 6.05, 48.56], [6.35, 6.39, 48.58], [1.58, 5.72, 46.2], [3.96, 6.05, 46.2], [3.96, 6.05, 43.84], [4.44, 3.68, 43.84], [6.35, 6.39, 41.47], [3.96, 6.05, 41.47], [3.96, 6.05, 39.1], [3.48, 8.42, 39.1], [6.35, 6.39, 36.73], [3.96, 6.05, 36.73], [4.01, 6.01, 34.43], [6.41, 6.43, 34.1], [6.54, 5.9, 31.69], [4.27, 5.48, 30.77], [2.05, 3.34, 48.56], [4.44, 3.68, 48.58], [-0.34, 3.01, 46.2], [2.05, 3.35, 46.2], [2.05, 3.34, 43.84], [-6.08, 7.06, 43.84], [4.44, 3.68, 41.47], [2.05, 3.34, 41.47], [2.05, 3.34, 39.1], [1.57, 5.71, 39.1], [4.44, 3.68, 36.73], [2.05, 3.34, 36.73], [2.04, 3.39, 34.31], [4.4, 3.75, 34.52], [4.39, 3.27, 31.25], [2.01, 3.54, 32.11]], "relaxed_positions_A": [[-4.3, 6.52, 8.15], [-2.15, 7.81, 7.42], [-2.14, 9.12, 9.73], [4.31, 4.55, 9.86], [-4.3, 6.11, 12.01], [-2.15, 7.64, 11.95], [-2.15, 9.13, 14.13], [4.3, 4.57, 14.13], [8.61, 6.09, 16.28], [-2.15, 7.61, 16.28], [-2.15, 9.13, 18.43], [0.0, 10.65, 18.43], [-4.3, 6.09, 20.58], [-2.15, 7.61, 20.58], [-2.15, 9.13, 22.73], [4.3, 4.57, 22.73], [-4.31, 6.1, 24.85], [-2.16, 7.63, 24.89], [-2.14, 9.14, 27.06], [4.31, 4.58, 27.02], [-4.34, 6.46, 28.59], [-2.21, 7.76, 29.29], [0.0, 0.43, 8.15], [2.16, 1.72, 7.42], [2.16, 3.03, 9.73], [0.01, 4.55, 9.86], [0.0, 0.02, 12.01], [2.16, 1.55, 11.95], [2.15, 3.04, 14.13], [0.0, 4.57, 14.13], [4.3, 6.09, 16.28], [-6.46, 7.61, 16.28], [2.15, 3.04, 18.43], [4.3, 4.57, 18.43], [0.0, 0.0, 20.58], [2.15, 1.52, 20.58], [2.15, 3.04, 22.73], [0.0, 4.57, 22.73], [0.0, 0.0, 24.88], [2.15, 1.53, 24.89], [2.14, 3.09, 27.02], [-0.01, 4.6, 27.03], [0.03, 0.17, 29.02], [2.16, 1.72, 29.26], [0.0, 6.52, 8.15], [2.16, 7.81, 7.42], [2.16, 9.12, 9.73], [0.01, 10.64, 9.86], [0.0, 6.11, 12.01], [2.16, 7.64, 11.95], [2.15, 9.13, 14.13], [0.0, 10.65, 14.13], [-4.3, 6.09, 16.28], [2.15, 7.61, 16.28], [2.15, 9.13, 18.43], [-4.3, 4.57, 18.43], [0.0, 6.09, 20.58], [2.15, 7.61, 20.58], [2.15, 9.13, 22.73], [0.0, 10.65, 22.73], [-0.01, 6.1, 24.87], [2.15, 7.6, 24.87], [2.12, 9.06, 27.06], [0.02, 10.65, 27.02], [-0.04, 6.27, 29.06], [2.15, 7.78, 29.32], [4.31, 6.52, 8.15], [-2.15, 1.72, 7.42], [-2.14, 3.03, 9.73], [-4.3, 4.55, 9.86], [4.31, 6.11, 12.01], [-2.15, 1.55, 11.95], [-2.15, 3.04, 14.13], [-4.3, 4.57, 14.13], [0.0, 6.09, 16.28], [6.46, 7.61, 16.28], [-2.15, 3.04, 18.43], [0.0, 4.57, 18.43], [4.3, 6.09, 20.58], [-2.15, 1.52, 20.58], [-2.15, 3.04, 22.73], [-4.3, 4.57, 22.73], [4.31, 6.1, 24.88], [-2.14, 1.53, 24.88], [-2.1, 3.01, 27.07], [-4.31, 4.47, 26.95], [4.28, 6.25, 29.03], [-2.14, 1.67, 29.31], [-5.61, 4.7, 48.62], [-3.22, 5.03, 48.64], [0.62, 10.45, 46.26], [-5.61, 4.7, 46.26], [-5.61, 4.7, 43.9], [3.48, 8.42, 43.9], [-3.22, 5.03, 41.53], [-5.61, 4.7, 41.53], [-5.61, 4.7, 39.16], [-6.09, 7.06, 39.16], [-3.22, 5.03, 36.79], [-5.61, 4.7, 36.79], [-5.61, 4.63, 34.33], [-3.24, 5.1, 34.46], [-3.29, 5.34, 32.13], [-5.48, 4.69, 31.89], [1.09, 8.08, 48.62], [3.47, 8.41, 48.64], [-1.3, 7.75, 46.26], [1.09, 8.08, 46.26], [1.08, 8.08, 43.9], [1.56, 5.71, 43.9], [3.48, 8.42, 41.53], [1.08, 8.08, 41.53], [1.08, 8.08, 39.16], [0.61, 10.45, 39.16], [3.48, 8.42, 36.79], [1.08, 8.08, 36.79], [1.06, 8.05, 34.38], [3.58, 8.32, 34.15], [4.23, 8.79, 31.35], [0.68, 7.77, 32.26], [-0.83, 5.37, 48.62], [1.56, 5.71, 48.64], [-3.21, 5.04, 46.26], [-0.83, 5.38, 46.26], [-0.83, 5.37, 43.9], [-0.35, 3.01, 43.9], [1.56, 5.71, 41.53], [-0.83, 5.37, 41.53], [-0.83, 5.37, 39.16], [-1.31, 7.74, 39.16], [1.56, 5.71, 36.79], [-0.83, 5.37, 36.79], [-0.8, 5.33, 34.51], [1.6, 5.72, 34.38], [1.74, 5.84, 31.9], [-0.12, 5.31, 30.62], [0.13, 0.64, 48.62], [-6.09, 7.06, 48.64], [6.36, 6.39, 46.26], [0.13, 0.64, 46.26], [0.13, 0.64, 43.9], [0.61, 10.45, 43.9], [-6.09, 7.06, 41.53], [0.13, 0.64, 41.53], [0.13, 0.64, 39.16], [-0.35, 3.01, 39.16], [-6.09, 7.06, 36.79], [0.13, 0.64, 36.79], [0.13, 0.64, 34.52], [-6.19, 7.03, 34.34], [-6.03, 7.01, 32.06], [0.06, 11.58, 30.71], [-1.78, 10.11, 48.62], [0.6, 10.44, 48.64], [4.44, 3.69, 46.26], [-1.78, 10.11, 46.26], [-1.78, 10.11, 43.9], [-1.31, 7.74, 43.9], [0.61, 10.45, 41.53], [-1.78, 10.11, 41.53], [-1.78, 10.11, 39.16], [6.35, 6.39, 39.16], [0.61, 10.45, 36.79], [-1.78, 10.11, 36.79], [-1.82, 10.09, 34.38], [0.61, 10.45, 34.35], [1.08, 9.76, 31.44], [-2.09, 10.0, 32.17], [-3.7, 7.4, 48.62], [-1.31, 7.74, 48.64], [-6.08, 7.07, 46.26], [-3.7, 7.41, 46.26], [-3.7, 7.4, 43.9], [-3.22, 5.03, 43.9], [-1.31, 7.74, 41.53], [-3.7, 7.4, 41.53], [-3.7, 7.4, 39.16], [4.43, 3.68, 39.16], [-1.31, 7.74, 36.79], [-3.7, 7.4, 36.79], [-3.76, 7.49, 34.49], [-1.37, 7.67, 34.46], [-1.49, 7.96, 32.14], [-3.8, 7.39, 32.28], [-2.74, 2.67, 48.62], [-0.35, 3.0, 48.64], [3.49, 8.42, 46.26], [-2.74, 2.67, 46.26], [-2.74, 2.67, 43.9], [6.35, 6.39, 43.9], [-0.35, 3.01, 41.53], [-2.74, 2.67, 41.53], [-2.74, 2.67, 39.16], [-3.22, 5.03, 39.16], [-0.35, 3.01, 36.79], [-2.74, 2.67, 36.79], [-2.64, 2.73, 34.3], [-0.31, 2.98, 34.47], [-0.28, 3.2, 31.28], [-2.37, 3.42, 32.17], [3.96, 6.05, 48.62], [6.34, 6.39, 48.64], [1.57, 5.72, 46.26], [3.95, 6.05, 46.26], [3.95, 6.05, 43.9], [4.43, 3.68, 43.9], [6.35, 6.39, 41.53], [3.95, 6.05, 41.53], [3.95, 6.05, 39.16], [3.48, 8.42, 39.16], [6.35, 6.39, 36.79], [3.95, 6.05, 36.79], [4.0, 6.02, 34.49], [6.4, 6.43, 34.12], [6.54, 5.93, 31.72], [4.26, 5.48, 30.74], [2.04, 3.34, 48.62], [4.43, 3.68, 48.64], [-0.34, 3.01, 46.26], [2.04, 3.35, 46.26], [2.04, 3.34, 43.9], [-6.09, 7.06, 43.9], [4.43, 3.68, 41.53], [2.04, 3.34, 41.53], [2.04, 3.34, 39.16], [1.56, 5.71, 39.16], [4.43, 3.68, 36.79], [2.04, 3.34, 36.79], [2.03, 3.38, 34.35], [4.39, 3.75, 34.52], [4.4, 3.29, 31.34], [1.97, 3.49, 32.11]], "largest_force_eV_per_A": 0.051}, "notes_on_the_results": {"known_limit": "The crystals have begun to react or mix, which the values include, where atoms have lost at least half of their shortest bonds to their own crystal and are bonded to the other: 2 H of NaH (from Na to In). Our DFT code often warns that a k-mesh, which is shifted off Γ, lacks the crystal's symmetry. For 107 bulk crystals with that warning, the HSE06 gaps were within 0.1 eV of VASP's. Its effect on the slabs is untested.", "warnings": ["r²SCAN all but closes InAs's gap, so its edges are less sure.", "The joined cell has rearranged, moving an atom of H in NaH by 1.8 Å, and another search could end elsewhere."]}, "run_times": ["structure search with the learned potential PET-MAD and D3 (232 atoms): 366 s on 16 vCPUs (AMD EPYC).", "r²SCAN+rVV10 potentials and edges of a bulk crystal in our DFT code, 2 runs (2 atoms): 4 to 5 s each on 16 vCPUs (AMD EPYC).", "HSE06 band edges of a bulk crystal in our DFT code, 2 runs (2 atoms): 4 to 6 s each on 16 vCPUs (AMD EPYC).", "r²SCAN+rVV10 relaxation of a slab in our DFT code, 3 runs (88 to 232 atoms): 32 to 354 s each on 16 vCPUs (AMD EPYC, Intel Xeon).", "r²SCAN+rVV10 single point of a slab in our DFT code, 3 runs (88 to 232 atoms): 27 to 249 s each on 16 vCPUs (AMD EPYC, Intel Xeon)."]}